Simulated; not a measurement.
{"series": "Core-level shifts of the host's atoms around a guest on a site of Ga next to Mg on a site of Ga in wurtzite GaN", "what_changes": "the guest and the charge, and with them at times the shape or the kind of site", "about": "These values are gathered from the members' own records, and the series may have further members that aren't given here. A pair of members is compared in the methods that have both. The methods disagree on it if two put it in opposite orders, each by more than any stated margin, and it's otherwise too close to tell if one is within that margin. Signs are counted likewise. A percentage is null where the mean size is within the margin. Agreement between methods doesn't show that they're right.", "quantities": [{"quantity": "the N 1s shift of any N that is bonded to H, or else of the defect's own N, or else of the one whose bonds it changes most, or if our count of bonds finds none, of the one within 5.5 Å that has the largest initial-state shift, against its own site in the perfect crystal (or, if it's on none, the mean of the sites), in eV", "methods_and_checks": ["Each is a ΔSCF shift in VASP, with a whole core hole, on r²SCAN's structure in a cell of 156 sites, and is positive for a higher binding energy. A small v is a vacancy. This method missed its lab check: r²SCAN's shifts of hosts' atoms were a mean 56% off those measured for the same bonds at surfaces, at interfaces and in films, mostly too large at charged defects and too small at neutral ones, and its shifts of guests were 89% off. That of Si–H in silicon had the wrong sign, and no metal's line was checked."], "members": [{"member": "Al_Ga–Mg_Ga(-1)", "note": "The N is on or near a site of its own, 1.9 Å from the nearest part of the defect, and has 1 Al at 1.85 Å, 2 Ga at 1.91 to 1.92 Å and 1 Mg at 2.04 Å.", "r²SCAN": -1.12, "HSE06": -1.16, "PBEsol": -1.13}, {"member": "B_Ga–Mg_Ga(-1)", "note": "The N is on or near a site of its own, 1.6 Å from the nearest part of the defect, and has 1 B at 1.59 Å, 2 Ga at 1.96 to 1.97 Å and 1 Mg at 2.09 Å.", "r²SCAN": -0.76, "HSE06": -0.79, "PBEsol": -0.76}, {"member": "Ge_Ga–Mg_Ga(0)", "note": "The N is on or near a site of its own, 1.8 Å from the nearest part of the defect, and has 1 Ge at 1.84 Å, 2 Ga at 1.95 to 1.96 Å and 1 Mg at 2.07 Å.", "r²SCAN": 0.03, "HSE06": 0.03, "PBEsol": 0.0}, {"member": "In_Ga–Mg_Ga(-1)", "note": "The N is on or near a site of its own, 2.0 Å from the nearest part of the defect, and has 2 Ga at 1.89 Å, 1 Mg at 2.02 Å and 1 In at 2.08 Å.", "r²SCAN": -1.19, "HSE06": -1.21, "PBEsol": -1.17}], "agreement": {"margin": 0.1, "all methods": {"on_each_member's_sign": {"agree": 3, "disagree": 0, "too_close_to_tell": 1}, "on_each_pair's_order": {"agree": 5, "disagree": 0, "too_close_to_tell": 1}}, "HSE06 against r²SCAN": {"on_each_member's_sign": {"agree": 3, "disagree": 0, "too_close_to_tell": 1}, "on_each_pair's_order": {"agree": 5, "disagree": 0, "too_close_to_tell": 1}, "mean_difference": -0.0225, "mean_absolute_difference_as_percent_of_the_mean_size": 2.9, "mean_absolute_difference_in_changes_between_members_as_percent_of_their_mean_size": 3.2}, "PBEsol against r²SCAN": {"on_each_member's_sign": {"agree": 3, "disagree": 0, "too_close_to_tell": 1}, "on_each_pair's_order": {"agree": 5, "disagree": 0, "too_close_to_tell": 1}, "mean_difference": -0.005, "mean_absolute_difference_as_percent_of_the_mean_size": 1.9, "mean_absolute_difference_in_changes_between_members_as_percent_of_their_mean_size": 4.0}}}]}